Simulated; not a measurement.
{"series": "Wet etching by F⁻, with 3 further water molecules: Si(SiH₃)(OH)R–SiH₃", "what_changes": "the group R on the centre", "about": "These values are gathered from the members' own records, and the series may have further members that aren't given here. A pair of members is compared in the methods that have both. The methods disagree on it if two put it in opposite orders, each by more than any stated margin, and it's otherwise too close to tell if one is within that margin. Signs are counted likewise. A percentage is null where the mean size is within the margin. Agreement between methods doesn't show that they're right.", "quantities": [{"quantity": "the free-energy barrier at 25 °C, in kJ/mol, as the largest rise from the separate reactants, their complex or an intermediate", "methods_and_checks": ["Each cluster is a free molecule, whose name gives the bond that breaks after a dash, or as atoms 1 and 2 of its SMILES, and one step's rate isn't a film's etch rate. The functionals' values are def2-TZVPD single points by PySCF 2.15.1, in SMD water unless another continuum is named, on B3LYP-D4's structures, which a learned potential proposed, and with B3LYP-D4's vibrations. Any CCSD(T) is Psi4 1.11's DLPNO, with MP2's correction to the basis limit and ωB97M-V's solvation. The separate reactants are the cluster alone, and the etchant with its waters, each at 1 mol/L but for water, which is pure. Every method's barrier is along the path whose top is the lowest found by ωB97M-V, though it may start from a minimum beside that path, and every method's highest free energy is on that same path, which needn't be the lowest by the other methods. These calculations missed their check against measurements. ωB97M-V's barriers are 13 kJ/mol (17%) off on average for molecules in water, and order 49 of 53 clearly different pairs rightly, but its differences are about as far off as the measured ones are large. Against films' etch rates it's 27 kJ/mol (30%) off for Si, Ge and their compounds, and 44 (54%) too low for metals' oxides. It orders only 24 of 35 clear pairs of films rightly, and wrongly makes nitride faster than silica in dilute HF, and Ge slower than Si in H₂O₂."], "members": [{"member": "Si(SiH₃)₂(OH)–SiH₃", "note": "Associative.", "ωB97M-V": 67.9, "PBE0-D3(BJ)": 77.1, "LC-ωPBE-D3(BJ)": 92.9, "CCSD(T)": 74.4}, {"member": "Si(GeH₃)(SiH₃)(OH)–SiH₃", "note": "Associative.", "ωB97M-V": 64.5, "PBE0-D3(BJ)": 73.5, "r²SCAN-D4": 69.3, "LC-ωPBE-D3(BJ)": 89.8, "ωB97M-V in C-PCM": 58.1}, {"member": "Si(SiH₃)(SnH₃)(OH)–SiH₃", "note": "Associative.", "ωB97M-V": 68.1, "PBE0-D3(BJ)": 77.9, "r²SCAN-D4": 74.5, "LC-ωPBE-D3(BJ)": 90.8, "ωB97M-V in C-PCM": 62.6}, {"member": "Si(SiH₃)(CH₃)(OH)–SiH₃", "note": "Associative.", "ωB97M-V": 58.1, "PBE0-D3(BJ)": 68.1, "r²SCAN-D4": 64.9, "LC-ωPBE-D3(BJ)": 83.8, "CCSD(T)": 65.6, "ωB97M-V in C-PCM": 49.1}, {"member": "Si(OSiH₃)(SiH₃)(OH)–SiH₃", "note": "Associative.", "ωB97M-V": 40.2, "PBE0-D3(BJ)": 49.7, "r²SCAN-D4": 45.0, "LC-ωPBE-D3(BJ)": 64.8, "CCSD(T)": 48.6, "ωB97M-V in C-PCM": 32.8}, {"member": "Si(BH₃⁻)(SiH₃)(OH)–SiH₃", "note": "Direct. Its record lists a doubt.", "ωB97M-V": 78.4, "PBE0-D3(BJ)": 91.5, "r²SCAN-D4": 86.7, "LC-ωPBE-D3(BJ)": 104.4, "CCSD(T)": 89.1, "ωB97M-V in C-PCM": 76.7}, {"member": "Si(SiH₃)(PH₂)(OH)–SiH₃", "note": "Associative.", "ωB97M-V": 65.3, "PBE0-D3(BJ)": 73.5, "r²SCAN-D4": 69.9, "LC-ωPBE-D3(BJ)": 90.4, "CCSD(T)": 71.8, "ωB97M-V in C-PCM": 58.7}, {"member": "Si(AsH₂)(SiH₃)(OH)–SiH₃", "note": "Associative.", "ωB97M-V": 66.5, "PBE0-D3(BJ)": 76.5, "r²SCAN-D4": 71.9, "LC-ωPBE-D3(BJ)": 91.6, "ωB97M-V in C-PCM": 57.8}]}, {"quantity": "the path's highest free energy above the separate reactants at 25 °C, in kJ/mol", "methods_and_checks": ["Each cluster is a free molecule, whose name gives the bond that breaks after a dash, or as atoms 1 and 2 of its SMILES, and one step's rate isn't a film's etch rate. The functionals' values are def2-TZVPD single points by PySCF 2.15.1, in SMD water unless another continuum is named, on B3LYP-D4's structures, which a learned potential proposed, and with B3LYP-D4's vibrations. Any CCSD(T) is Psi4 1.11's DLPNO, with MP2's correction to the basis limit and ωB97M-V's solvation. The separate reactants are the cluster alone, and the etchant with its waters, each at 1 mol/L but for water, which is pure. Every method's barrier is along the path whose top is the lowest found by ωB97M-V, though it may start from a minimum beside that path, and every method's highest free energy is on that same path, which needn't be the lowest by the other methods. These calculations missed their check against measurements. ωB97M-V's barriers are 13 kJ/mol (17%) off on average for molecules in water, and order 49 of 53 clearly different pairs rightly, but its differences are about as far off as the measured ones are large. Against films' etch rates it's 27 kJ/mol (30%) off for Si, Ge and their compounds, and 44 (54%) too low for metals' oxides. It orders only 24 of 35 clear pairs of films rightly, and wrongly makes nitride faster than silica in dilute HF, and Ge slower than Si in H₂O₂."], "members": [{"member": "Si(SiH₃)₂(OH)–SiH₃", "ωB97M-V": 67.9, "PBE0-D3(BJ)": 77.1, "LC-ωPBE-D3(BJ)": 92.9, "CCSD(T)": 74.4}, {"member": "Si(GeH₃)(SiH₃)(OH)–SiH₃", "ωB97M-V": 64.5, "PBE0-D3(BJ)": 73.5, "r²SCAN-D4": 69.3, "LC-ωPBE-D3(BJ)": 89.8, "ωB97M-V in C-PCM": 58.1}, {"member": "Si(SiH₃)(SnH₃)(OH)–SiH₃", "ωB97M-V": 68.1, "PBE0-D3(BJ)": 77.9, "r²SCAN-D4": 74.5, "LC-ωPBE-D3(BJ)": 90.8, "ωB97M-V in C-PCM": 62.6}, {"member": "Si(SiH₃)(CH₃)(OH)–SiH₃", "ωB97M-V": 58.1, "PBE0-D3(BJ)": 68.1, "r²SCAN-D4": 64.9, "LC-ωPBE-D3(BJ)": 83.8, "CCSD(T)": 65.6, "ωB97M-V in C-PCM": 49.1}, {"member": "Si(OSiH₃)(SiH₃)(OH)–SiH₃", "ωB97M-V": 40.2, "PBE0-D3(BJ)": 49.7, "r²SCAN-D4": 45.0, "LC-ωPBE-D3(BJ)": 64.8, "CCSD(T)": 48.6, "ωB97M-V in C-PCM": 32.8}, {"member": "Si(BH₃⁻)(SiH₃)(OH)–SiH₃", "ωB97M-V": 78.4, "PBE0-D3(BJ)": 91.5, "r²SCAN-D4": 86.7, "LC-ωPBE-D3(BJ)": 104.4, "CCSD(T)": 89.1, "ωB97M-V in C-PCM": 76.7}, {"member": "Si(SiH₃)(PH₂)(OH)–SiH₃", "ωB97M-V": 65.3, "PBE0-D3(BJ)": 73.5, "r²SCAN-D4": 69.9, "LC-ωPBE-D3(BJ)": 90.4, "CCSD(T)": 71.8, "ωB97M-V in C-PCM": 58.7}, {"member": "Si(AsH₂)(SiH₃)(OH)–SiH₃", "ωB97M-V": 66.5, "PBE0-D3(BJ)": 76.5, "r²SCAN-D4": 71.9, "LC-ωPBE-D3(BJ)": 91.6, "ωB97M-V in C-PCM": 57.8}]}]}